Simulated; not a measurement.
{"property": "local vibrational modes of a defect", "host": "wurtzite AlN", "formula": "AlN", "defect": "Be on a site of Al paired with Mg on a site of Al", "symbol": "Be_Al–Mg_Al", "charge": "0", "space_group_of_the_host": "P6_3mc", "series": ["Local modes of Be on a site of Al paired with another defect, in wurtzite AlN", "Local modes of Be_Al–Mg_Al in wurtzite AlN, by charge", "Local modes of Be_Al–Mg_Al(0) across hosts"], "method": "Every value is calculated by DFT, and not measured, in the plane-wave PAW program VASP 6.6.1, and is in the meta-GGA r²SCAN unless it's under another method's name. The cell has 72 sites, on the lattice of r²SCAN in our DFT code, with one mean-value k-point, a cutoff of 500 eV and the PAW files Al, Be, Mg and N_GW_new. Each run began with a rough one in PBEsol. The form and spin that it starts from were the lowest at this charge in HSE06, in a search of many sites, shapes and spins in our DFT code, on an earlier build, in which this charge is stable for some Fermi levels. That leaves out states whose carrier spreads into the host's bands. Such a search misses a lower form in about 4% of cases. r²SCAN relaxed that start, and moved the light atom (Be#1) by ±0.02 Å along three axes. The other force constants began as the perfect supercell's in r²SCAN, with guessed springs for new bonds. Those that a local mode needs were then calculated, by further moves along it, until at least 95% of it lay along calculated moves. That analysis is by our own code. To compare methods, the screened hybrid HSE06 and the GGAs PBEsol and RPBE were each set to relax the defect in that cell, and to move one light atom there along its stiffest axis. As a check, r²SCAN did the same in a larger cell, of 160 sites. All keep that one lattice. Each method's own would change its values. There is no dispersion term, spin–orbit coupling, temperature or zero-point expansion of the lattice.", "lab_check": "For modes of heavier atoms, r²SCAN passed a check against 45 measured lines in semiconductors, with none in an oxide. It found no mode for one. Its harmonic values of the rest were 2.0% off on average and 9% at worst, and its changes between defects in one host were 8% off, with the right sign in 269 of the 270 that were over 3%. HSE06 was about 2% off, and PBEsol and RPBE 3 to 4% too low. Over both H and heavier atoms, 45 isotope shifts were 4.6% off. Most of the measured lines were read in abstracts, reviews and tables, and no mode in a gap of the host's bands was among them.", "known_error": "In 95 defects in oxides, nitrides and other crystals with wide gaps, a cell of about twice this size changed local modes by 0.5% on average and 2.6% at most, but for one that relaxed otherwise. A 2×2×2 k-mesh changed those of about 120 defects by 0.2% on average and 3% at most. Harder PAW files at 950 eV changed 115 defects' modes by 0.5% on average and 7% at most. Moving every atom changed three defects' by at most 0.2%. A mode near a band's edge can count as local in one cell and not in another, and one can be missed if it's weakly localised, above all in a gap, or if it lies mostly on a displaced neighbour. Under 1,000 cm⁻¹ HSE06's values, which come from its forces, are now and then rough. ", "definitions": "A local mode here lies outside the perfect crystal's phonon bands (over 1% above their top, or in a gap and 2.5% clear of them), and has at least 30% of its kinetic energy on the light atoms and their neighbours. The defect's other atoms may have modes of their own, which are given apart, and only where they were calculated and lie over 2% above the bands. The point group is that of the atoms within about 3 Å of the defect, to 0.05 Å. Modes that it makes degenerate are given as one, at their mean, since the cell's shape and its k-points can split them, and can lower the point group too. Wavenumbers are harmonic unless they're called anharmonic, and are for each element's commonest isotope. Whether a mode shows in infrared absorption or Raman scattering isn't calculated. A light atom's force constants and own wavenumbers are with every other atom held, along its three principal axes, and aren't lines of a spectrum. Its quartiles are those of the wavenumbers among which its kinetic energy along that axis is shared once all atoms move. Inside the host's bands these are rough, since they rest mostly on the perfect crystal's force constants, and are no sharp lines. A small v is a vacancy.", "structure_in_r²SCAN": {"shape": "One Be lies 0.40 Å from a 4-fold site of Al, with 3 N at 1.69 to 1.71 Å. One Mg lies on a 4-fold site of Al, with 4 N at 2.00 to 2.16 Å. Those two atoms are 3.19 Å apart.", "point_group": "C1", "atoms_Å": {"Be#1": "0.000 0.000 0.000", "N#2": "-1.425 -0.890 -0.185", "N#3": "1.535 -0.668 -0.247", "N#4": "0.074 1.699 -0.200", "Mg#5": "1.612 -2.727 0.389", "N#6": "0.080 -0.024 2.542"}, "largest_force_left_eV/Å": 0.006}, "electrons_in_r²SCAN": {"net_spin_μB": 2, "moments_in_the_atoms'_spheres_μB": {"N#3": 0.47, "N#4": 0.1, "N#6": 0.53}, "least_gap_within_one_spin_at_the_k_point_eV": 0.53, "energies_of_other_net_spins_above_it_unrelaxed_eV": {"0 μB, with every electron paired (opposed spins weren't tried, and may lie lower)": 0.72, "4 μB": 5.86}}, "top_of_the_host's_phonon_bands_in_r²SCAN": "898 cm⁻¹, from the force constants of a perfect cell of 160 sites. Those lack the long-range field of the longest longitudinal optical waves, which may lie higher, or in a gap. Without that field a gap among the optical bands can also close, and a mode in it then isn't listed.", "local_modes": "In r²SCAN none was found about Be#1, whose motion is shared among the host's own modes, or only weakly localised.", "light_atoms_in_r²SCAN": [{"atom": "Be#1", "neighbours_Å": {"N#2": 1.69, "N#3": 1.692, "N#4": 1.712}, "principal_axes": [{"axis": "-0.99 -0.15 0.00", "force_constant_eV/Å²": 13.8, "own_wavenumber_cm⁻¹": 646, "quartiles_cm⁻¹": [450, 720, 760]}, {"axis": "-0.15 0.99 0.03", "force_constant_eV/Å²": 11.6, "own_wavenumber_cm⁻¹": 592, "quartiles_cm⁻¹": [430, 610, 710]}, {"axis": "0.00 -0.03 1.00", "force_constant_eV/Å²": 6.04, "own_wavenumber_cm⁻¹": 427, "quartiles_cm⁻¹": [340, 410, 470]}]}], "own_wavenumber_of_Be#1_along_its_stiffest_axis": {"by_method_cm⁻¹": {"r²SCAN": 646, "HSE06": 685, "PBEsol": 608, "RPBE": 630, "r²SCAN in the larger cell": 644}, "methods'_range_as_%_of_their_mean": 11.9}, "bonds_by_method_Å": {"mean from Be#1 to N#2, N#3 and N#4": {"r²SCAN": 1.698, "HSE06": 1.691, "PBEsol": 1.713, "RPBE": 1.705, "r²SCAN in the larger cell": 1.699}}, "host_crystal": {"primitive_cell_Å": ["3.1071 0.0000 0.0000", "-1.5536 2.6908 0.0000", "0.0000 0.0000 4.9789"], "supercell_matrices": {"72 sites": [[-3, -1, -1], [3, 1, -1], [0, -3, 1]]}}, "run_times": ["r²SCAN relaxation, force constants and local modes, in VASP, in the small cell (72 atoms): 4,208 s on 16 vCPUs (Intel Xeon).", "HSE06 relaxation and displacements, in VASP, in the small cell (72 atoms): 656 s on 32 vCPUs (Intel Xeon).", "PBEsol relaxation and displacements, in VASP, in the small cell (72 atoms): 384 s on 16 vCPUs (Intel Xeon).", "RPBE relaxation and displacements, in VASP, in the small cell (72 atoms): 470 s on 16 vCPUs (AMD EPYC).", "r²SCAN relaxation and displacements, in VASP, in the main cell (160 atoms): 1,796 s on 16 vCPUs (AMD EPYC).", "r²SCAN single point at another spin, in VASP, in the small cell, 2 runs (72 atoms): 94 to 118 s each on 16 vCPUs (AMD EPYC, Intel Xeon)."]}